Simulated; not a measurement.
{"property": "ideal tensile strength", "host": "Ru", "host_structure": "hcp", "load": "tension along [0 0 0 1]", "guest": "W on 1 of 16 Ru sites", "cell": "Ru15W", "series": ["The ideal strength of hcp Ru in tension along [0 0 0 1], with a guest on 1 of 16 Ru sites", "The ideal strength of hcp Ru in tension along [0 0 0 1], by its share of W on Ru sites"], "definition": "The crystal is stretched along [0 0 0 1], which is z, with its atoms and the other five stresses relaxed. The x axis is along [2 -1 -1 0]. The guests form an ordered, neutral superlattice, whether or not so much would dissolve. Its planes of guests can set the peak, so a random solution's strength may be quite different. The ideal strength is the first peak of the true stress against the engineering strain, along a path that keeps the cell's periodicity and the symmetry that the load leaves. It is an upper bound for a crystal with no defects, and real ones usually fail far below it.", "method": "r²SCAN, PBEsol and RPBE each relaxed the crystal and followed its own path, in VASP 6.6.1 (a patched build), in a cell of 16 atoms with 486 k-points and Methfessel–Paxton smearing of 0.2 eV. All values are from plane waves to 600 eV and the PAW datasets Ru_sv_GW and W_sv_GW. Stresses were corrected for the basis's Pulay stress. An optimiser of ours relaxed whatever the load's symmetry leaves free, until what was left should change the stress by about 1% or 0.02 GPa, though a point, even the peak, can be some 6% high where the crystal is about to give way. The highest point was then nudged, within that symmetry, and relaxed again more tightly. A fall of under 2% or 0.12 GPa isn't counted as a peak. The peak is the highest calculated point, so its strain can be off by half a step, and its stress can be about 2% low. The runs had no spin, and at the highest stress a start from parallel moments found no lower state. With no load, the cell was also relaxed from a shake, which found nothing over 0.015 eV lower. The pure host that it's compared with was followed in the same supercell, with only the symmetry of the guest's site, so that it too can give way by a soft phonon that those allow. The pure host's path, on its own usual k-mesh, was tested near its highest stress, and further back if it was unstable there. The test took the phonons by finite displacements (Phonopy), at the 18 wavevectors of a supercell of 36 atoms with 216 k-points, and long waves in every direction from the elastic constants under that stress. It misses instabilities at other wavevectors, and any that has healed by that strain. Wavevectors are in the conventional cell's reciprocal vectors. There is no spin–orbit coupling, zero-point motion or temperature.", "known_errors": "Values of this sort haven't been checked against measurements. In a sample of cases, a finer k-mesh with less smearing moved most peaks by under 1%, but several metals' by up to 7%. Where a curve pauses, the mesh can also decide whether that pause counts as the first peak, and so change the value severalfold. Single points in a second code, our DFT code, on the same structures gave most peak stresses within 2%, and all over 1 GPa within 6%. A metal's first slope is less certain than its peak. In tests of a metal with a guest, the finer mesh moved changes from the pure host of under 20% by up to 2 percentage points, so a smaller change means little.", "peak_stress_GPa": {"r2SCAN": 46.3, "PBEsol": 47.4, "RPBE": 40.9}, "strain_at_the_peak_percent": {"r2SCAN": 11.2, "PBEsol": 11.2, "RPBE": 11.9}, "how_the_path_ends": {"r2SCAN, PBEsol and RPBE": "The stress passes through a smooth peak."}, "earlier_instability": "Whether a distortion that the path forbids sets in earlier wasn't tested. In r²SCAN, in the pure host, the path becomes unstable at about 7.2% strain and 34.7 GPa, which is 65% of its highest stress of 53.2 in its own cell, by a soft phonon at q = (0, 0.333, 0). So the guest's cell may not reach its peak either.", "pure_host_peak_stress_on_the_same_k_points_GPa": {"r2SCAN": 45.5, "PBEsol": 47.7, "RPBE": 39.8}, "agreement_on_the_change": "A method is within 2 percentage points of zero, so the sign is unsure. The methods span 3.4 percentage points, or 196% of their mean size.", "unstrained_crystal": {"space_group": "P-6m2 (187)", "conventional_cell_to_which_the_indices_refer_as_a_mean_over_the_supercell": {"r2SCAN": {"a_ang": 2.711, "c_ang": 4.281, "gamma": 120.0}, "PBEsol": {"a_ang": 2.699, "c_ang": 4.268, "gamma": 120.0}, "RPBE": {"a_ang": 2.742, "c_ang": 4.331, "gamma": 120.0}}, "volume_that_the_guest_adds_good_to_about_1_r2SCAN_ang3": 2.2, "structure_r2SCAN": {"cell_ang": [[5.422, 0.0, 0.0], [-2.711, 4.696, 0.0], [0.0, 0.0, 8.563]], "atoms_ang": ["Ru 1.366 0.777 3.226", "Ru 0.000 1.565 5.352", "Ru 1.366 0.777 7.477", "Ru -1.372 3.904 1.070", "Ru 0.000 3.143 3.226", "Ru -1.378 3.900 5.352", "Ru 0.000 3.143 7.477", "Ru 2.711 1.584 1.070", "Ru 4.056 0.777 3.226", "Ru 2.711 1.591 5.352", "Ru 4.056 0.777 7.477", "Ru 1.372 3.904 1.070", "Ru 2.711 3.131 3.209", "Ru 1.378 3.900 5.352", "Ru 2.711 3.131 7.494", "W 0.000 1.565 1.070"]}}, "path_r2SCAN": {"columns": ["strain_percent", "stress_GPa", "energy_meV_per_atom", "volume_change_percent", "strain_along_x_percent", "strain_along_y_percent", "the_Ru–Ru_bond_that_stretches_most_ang"], "rows": ["0.0 | -0.01 | 0.0 | 0.0 | 0.0 | 0.0 | 2.638", "1.0 | 5.78 | 2.4 | 0.5 | -0.2 | -0.2 | 2.654", "2.5 | 13.9 | 14.8 | 1.4 | -0.5 | -0.5 | 2.678", "5.0 | 25.8 | 56.5 | 2.9 | -1.0 | -1.0 | 2.72", "7.5 | 35.8 | 120.7 | 4.6 | -1.4 | -1.4 | 2.76", "10.0 | 43.7 | 202.8 | 6.3 | -1.7 | -1.7 | 2.799", "11.2 | 46.3 | 248.9 | 7.1 | -1.9 | -1.9 | 2.843", "11.9 | 45.4 | 272.4 | 7.3 | -2.1 | -2.1 | 2.927", "12.5 | 44.2 | 295.5 | 7.6 | -2.2 | -2.2 | 2.983", "12.8 | 43.7 | 306.6 | 7.7 | -2.3 | -2.3 | 3.009", "13.1 | 43.2 | 317.8 | 7.8 | -2.4 | -2.4 | 3.03", "13.4 | 42.7 | 328.6 | 8.0 | -2.4 | -2.4 | 3.046", "13.8 | 42.3 | 339.3 | 8.1 | -2.5 | -2.5 | 3.064", "14.1 | 42.0 | 349.9 | 8.2 | -2.6 | -2.6 | 3.074", "14.4 | 41.7 | 360.5 | 8.4 | -2.6 | -2.6 | 3.078", "15.0 | 41.0 | 381.5 | 8.7 | -2.8 | -2.8 | 3.107"]}, "path_PBEsol_strain_percent_and_stress_GPa": "0.0 0.0; 1.0 5.91; 2.5 14.2; 5.0 26.5; 7.5 36.8; 10.0 44.8; 11.2 47.4; 12.5 46.7; 12.8 46.0; 13.1 45.5; 13.8 44.7; 15.0 43.5", "path_RPBE_strain_percent_and_stress_GPa": "0.0 0.0; 1.0 5.14; 2.5 12.3; 5.0 22.9; 7.5 31.8; 10.0 38.6; 11.2 40.9; 11.9 40.9; 12.5 39.5; 12.8 39.0; 13.1 38.7; 13.4 38.3; 13.8 38.0; 14.1 37.7; 14.4 37.3; 15.0 36.8", "at_the_highest_stress_r2SCAN": {"space_group": "P-6m2 (187)", "stresses_xx_yy_zz_yz_xz_xy_GPa_tension_positive": [-0.01, -0.01, 46.3, 0.0, 0.0, 0.0], "bonds_in_the_cell_with_their_lengths_unstrained_and_here_ang": ["6 Ru–W: 2.67 to 2.88", "6 Ru–Ru: 2.64 to 2.84", "12 Ru–Ru: 2.67 to 2.87", "6 Ru–Ru: 2.64 to 2.81", "12 Ru–Ru: 2.64 to 2.80", "6 Ru–Ru: 2.65 to 2.80", "3 Ru–Ru: 2.67 to 2.64", "4 more sets", "3 Ru–Ru: 2.74 to 2.68", "6 Ru–Ru: 2.73 to 2.67", "3 Ru–Ru: 2.76 to 2.68"], "structure": {"cell_ang": [[5.319, 0.0, 0.0], [-2.66, 4.607, 0.0], [0.0, 0.0, 9.526]], "atoms_ang": ["Ru 1.336 0.764 3.619", "Ru 0.000 1.536 5.954", "Ru 1.336 0.764 8.289", "Ru -1.339 3.833 1.191", "Ru 0.000 3.078 3.619", "Ru -1.339 3.834 5.954", "Ru 0.000 3.078 8.289", "Ru 2.660 1.547 1.191", "Ru 3.983 0.764 3.619", "Ru 2.660 1.546 5.954", "Ru 3.983 0.764 8.289", "Ru 1.339 3.833 1.191", "Ru 2.660 3.071 3.554", "Ru 1.339 3.834 5.954", "Ru 2.660 3.071 8.353", "W 0.000 1.536 1.191"]}}, "run_times": ["r²SCAN relaxation of the crystal, in VASP, 2 runs (2 atoms): 38 to 491 s each on 16 vCPUs (AMD EPYC).", "r²SCAN relaxations of the crystal with its guest, in VASP (16 atoms): 3,619 s on 32 vCPUs (AMD EPYC).", "r²SCAN relaxations along the path, in VASP, 19 runs (16 atoms): 1,224 to 4,201 s each on 32 vCPUs (AMD EPYC, Intel Xeon).", "r²SCAN relaxations along the path, in VASP (2 atoms): 994 s on 16 vCPUs (AMD EPYC).", "r²SCAN phonons and stiffness of the unstrained crystal, in VASP (36 atoms): 9,406 s on 32 vCPUs (AMD EPYC).", "r²SCAN phonons and stiffness of the strained crystal, in VASP, 4 runs (36 atoms): 5,567 to 13,178 s each on 32 vCPUs (AMD EPYC, Intel Xeon).", "r²SCAN relaxation of the crystal, in VASP (16 atoms): 401 s on 32 vCPUs (Intel Xeon).", "r²SCAN single point at the peak, and a trial of moments, in VASP (16 atoms): 1,601 s on 32 vCPUs (AMD EPYC).", "PBEsol relaxation of the crystal, in VASP, 2 runs (16 atoms): 425 to 666 s each on 32 vCPUs (AMD EPYC).", "PBEsol relaxations along the path, in VASP, 12 runs (16 atoms): 973 to 1,804 s each on 32 vCPUs (AMD EPYC, Intel Xeon).", "RPBE relaxation of the crystal, in VASP, 2 runs (16 atoms): 313 to 658 s each on 32 vCPUs (AMD EPYC).", "RPBE relaxations along the path, in VASP, 16 runs (16 atoms): 642 to 2,752 s each on 32 vCPUs (AMD EPYC, Intel Xeon)."]}